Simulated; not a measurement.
{"material": "amorphous Si₆₉La₂₅Sr₆ oxynitride with 34% N", "family": "silicate, aluminate and oxynitride glasses", "design": {"Al": 0, "Mg": 0, "Sr": 6, "La": 25, "Y": 0, "Sc": 0, "Ta": 0, "Ti": 0, "nitrogen": 34}, "nominal_atomic_percent": {"Si": 27.05, "La": 9.8, "Sr": 2.35, "O": 40.13, "N": 20.67}, "method": "One small cell of this glass, which a learned potential quenched from the melt. r²SCAN in the DFT code relaxed the atoms without spin, in a cell whose volume the potential had set, and HSE06 was run on the result. A gap lies between a cell's highest filled and lowest empty levels at Γ, so tail and defect states count. The formation energy is from the elements' crystals and O₂ and N₂ molecules, with no correction. The quench is many orders of magnitude faster than any real melt's, and the glass has no hydrogen or pores, so a deposited film may be denser or lighter. This composition may crystallise, unmix or lose nitrogen when it is really melted.", "check_against_measurements": "None of these values has been checked against measurements.", "atoms_in_the_cell": {"La": 8, "N": 16, "O": 32, "Si": 21, "Sr": 2}, "shows_crystalline_order": false, "formation_energy_ev_per_atom": -2.498, "r2scan_gap_ev": 3.342, "hse06_gap_ev": 4.489, "relaxation": {"converged": true, "steps": 8, "energy_change_ev": -0.123, "largest_force_left_ev_per_angstrom": 0.043}, "structure_from_the_learned_potential": {"cubic_cell_side_angstrom": 10.336, "positions_angstrom": {"La": [[1.125, 5.148, 1.697], [4.324, 3.494, 5.095], [6.393, 10.217, 7.561], [6.705, 1.653, 2.044], [0.445, 0.214, 7.71], [7.186, 6.637, 6.005], [0.365, 1.663, 3.943], [0.377, 5.391, 5.161]], "N": [[7.124, 9.047, 9.442], [3.365, 8.175, 4.622], [7.581, 4.308, 7.999], [4.874, 4.815, 8.852], [5.844, 7.23, 7.902], [7.206, 6.267, 10.027], [5.227, 0.233, 3.887], [4.792, 7.76, 0.117], [5.485, 2.327, 7.501], [9.825, 7.44, 1.067], [6.096, 7.869, 3.905], [8.889, 8.363, 3.735], [1.925, 8.831, 0.279], [3.079, 6.926, 7.358], [0.416, 9.852, 2.384], [0.979, 7.1, 3.422]], "O": [[2.26, 9.486, 6.979], [2.949, 3.881, 1.163], [7.554, 9.289, 1.731], [8.403, 4.966, 4.645], [9.661, 7.38, 6.091], [0.89, 2.416, 8.618], [8.134, 1.644, 7.56], [9.293, 4.872, 0.777], [7.602, 6.609, 2.207], [4.295, 1.793, 1.886], [4.786, 9.123, 6.191], [6.611, 3.665, 0.243], [1.131, 5.063, 7.909], [8.399, 2.445, 3.481], [6.946, 3.053, 5.588], [3.137, 9.912, 2.343], [6.178, 3.83, 3.361], [0.867, 3.117, 6.082], [3.093, 3.401, 7.41], [9.71, 9.569, 9.89], [2.917, 5.447, 4.116], [10.094, 10.116, 5.547], [0.528, 3.865, 3.377], [3.836, 2.236, 9.649], [7.743, 9.06, 6.104], [5.046, 5.38, 6.178], [2.42, 6.348, 9.944], [1.882, 1.345, 0.936], [2.838, 1.706, 4.065], [8.075, 1.025, 0.336], [3.179, 6.962, 2.011], [0.562, 7.536, 8.704]], "Si": [[3.249, 8.401, 6.347], [8.484, 6.268, 0.854], [4.966, 8.974, 4.471], [0.348, 8.264, 10.174], [6.617, 4.746, 9.331], [10.278, 8.255, 2.713], [1.806, 6.492, 8.418], [3.183, 2.357, 0.78], [1.454, 3.454, 7.541], [3.833, 0.78, 3.177], [4.404, 3.186, 8.438], [7.091, 2.885, 7.227], [1.78, 10.09, 1.469], [8.124, 9.752, 0.209], [4.655, 6.08, 7.621], [2.669, 6.999, 3.623], [7.584, 3.653, 4.211], [6.179, 7.634, 9.524], [3.217, 7.628, 0.458], [9.174, 8.775, 5.372], [7.418, 8.102, 2.919]], "Sr": [[5.277, 5.477, 1.687], [9.046, 2.961, 9.643]]}}, "structure_relaxed_by_dft": {"cubic_cell_side_angstrom": 10.336, "positions_angstrom": {"La": [[1.128, 5.151, 1.662], [4.346, 3.505, 5.105], [6.372, 10.228, 7.544], [6.706, 1.658, 2.018], [0.395, 0.176, 7.692], [7.223, 6.613, 6.069], [0.384, 1.695, 3.939], [0.365, 5.394, 5.132]], "N": [[7.105, 9.072, 9.445], [3.348, 8.167, 4.612], [7.585, 4.313, 7.986], [4.877, 4.815, 8.844], [5.832, 7.248, 7.894], [7.178, 6.264, 10.029], [5.214, 0.227, 3.909], [4.807, 7.744, 0.144], [5.501, 2.335, 7.501], [9.808, 7.449, 1.07], [6.109, 7.878, 3.953], [8.888, 8.376, 3.738], [1.925, 8.822, 0.304], [3.074, 6.921, 7.355], [0.399, 9.889, 2.387], [0.971, 7.099, 3.382]], "O": [[2.225, 9.473, 6.981], [2.968, 3.857, 1.177], [7.53, 9.31, 1.736], [8.394, 4.959, 4.637], [9.755, 7.412, 6.065], [0.877, 2.38, 8.581], [8.139, 1.634, 7.567], [9.272, 4.881, 0.771], [7.588, 6.632, 2.197], [4.31, 1.749, 1.87], [4.75, 9.111, 6.211], [6.618, 3.645, 0.222], [1.144, 5.04, 7.973], [8.379, 2.445, 3.457], [6.958, 3.019, 5.58], [3.117, 9.9, 2.372], [6.165, 3.84, 3.373], [0.875, 3.157, 6.074], [3.097, 3.396, 7.411], [9.713, 9.569, 9.868], [2.884, 5.447, 4.121], [10.108, 10.138, 5.527], [0.495, 3.868, 3.352], [3.856, 2.219, 9.646], [7.797, 9.042, 6.159], [5.05, 5.406, 6.17], [2.424, 6.355, 9.968], [1.903, 1.333, 0.927], [2.843, 1.731, 4.04], [8.098, 1.022, 0.335], [3.2, 6.949, 2.016], [0.56, 7.523, 8.72]], "Si": [[3.223, 8.393, 6.338], [8.468, 6.276, 0.847], [4.956, 8.968, 4.493], [0.345, 8.263, 10.182], [6.62, 4.743, 9.319], [10.27, 8.278, 2.708], [1.82, 6.485, 8.442], [3.207, 2.346, 0.784], [1.464, 3.445, 7.542], [3.832, 0.774, 3.185], [4.412, 3.179, 8.44], [7.107, 2.881, 7.221], [1.778, 10.089, 1.479], [8.114, 9.751, 0.214], [4.657, 6.081, 7.619], [2.653, 6.99, 3.607], [7.578, 3.644, 4.209], [6.177, 7.646, 9.514], [3.23, 7.626, 0.471], [9.199, 8.785, 5.371], [7.409, 8.119, 2.937]], "Sr": [[5.292, 5.506, 1.672], [9.045, 2.96, 9.638]]}}, "run_times": ["a learned potential's quench at 7 K/ps in LAMMPS, 4 melts to a run, 4 runs (398 to 401 atoms): 4,131 to 4,451 s each on 4 vCPUs (AMD EPYC).", "a learned potential's quench of 6 small cells in LAMMPS (79 atoms): 230 s on 4 vCPUs (AMD EPYC).", "r²SCAN relaxation, 6 runs (77 to 79 atoms): 23 to 55 s each on 16 vCPUs (AMD EPYC, Intel Xeon).", "r²SCAN single point, 6 runs (77 to 79 atoms): 6 to 23 s each on 16 vCPUs (AMD EPYC, Intel Xeon).", "HSE06 single point, 6 runs (77 to 79 atoms): 13 to 22 s each on 16 vCPUs (AMD EPYC, Intel Xeon)."]}